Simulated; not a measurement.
{"formula": "ScRh2Ga3", "space_group": "Cmcm", "property": "orbital make-up of the electronic states", "method": {"name": "r²SCAN, with Löwdin's projections of the states", "program": "our DFT code", "known_error": "In our tests on 61 crystals, our DFT code and VASP agreed within 0.05 eV on a centre and 1 point on a share nine times in ten, but another choice of orbitals often changes a share by 10 to 60% of itself, and typically moves a centre by 0.1 eV, or by 0.3 for an early metal's d and 0.7 for a metal's p."}, "notes": ["Our DFT code projects the states on free atoms' orbitals, made orthogonal by Löwdin's method, and our own script averages over energy, so counts and shares are approximate.", "A shell's centre is the mean energy of the middle 80% of its filled states, over all its element's atoms, and its marks are the means around their 10% and 90% points. Its count includes its share of the bonds, so a formally empty shell has one too.", "Energies are from the Fermi level, and states are counted down to −12 eV, or −17 for Sc 3d, Ga 4s and Ga 4p. A shell may have gaps between its marks, so its centre is a mean and needn't be a level. Weight in a distant band can pull a mark far out, and the centre too.", "Densities of states are of both spins, and are converged to about 5%, except beside narrow peaks and in dips. Those at the Fermi level are averaged over about 0.1 eV, so beside a steep edge they take in its tail.", "The rest of the states lies in shells that aren't named, such as most elements' outer s, or in no orbital, as between the atoms. Most metals' empty p shells aren't projected on, so their neighbours' counts and shares take in part of that weight.", "The d shell of Sc is wide enough to take in part of the neighbours' states, so its weight in the filled states and at the Fermi level can be too high."], "values": {"filled_shells": {"Sc 3d": {"electrons_per_atom": 1.7, "centre_eV": -2.09, "lower_mark_eV": -5.5, "upper_mark_eV": -0.4}, "Rh 4d": {"electrons_per_atom": 8.4, "centre_eV": -2.96, "lower_mark_eV": -5.1, "upper_mark_eV": -1.3}, "Ga 4s": {"electrons_per_atom": 1.1, "centre_eV": -7.05, "lower_mark_eV": -9.8, "upper_mark_eV": -2.9}, "Ga 4p": {"electrons_per_atom": 2.1, "centre_eV": -3.72, "lower_mark_eV": -7.9, "upper_mark_eV": -0.8}}, "states_at_the_fermi_level_per_eV_per_atom": 0.37, "mean_states_per_eV_per_atom_in_ranges_from_the_fermi_level": {"−1.5 to 0 eV": 0.48, "−0.3 to 0 eV": 0.34, "0 to 0.3 eV": 0.39, "0 to 1.5 eV": 0.54}, "shares_at_the_fermi_level_percent": {"Rh 4d": 34, "Ga 4p": 32, "Sc 3d": 24, "Ga 4s": 5, "the rest": 6}, "states_at_the_fermi_level_per_eV_per_atom_of_its_element": {"Sc 3d": 0.53, "Rh 4d": 0.37, "Ga 4s": 0.036, "Ga 4p": 0.23}}, "structure": {"cell": {"a": 8.946, "b": 7.813, "c": 5.601}, "sites": [["Sc", "4c", 0, 0.1173, 0.25], ["Rh", "8e", 0.2683, 0, 0], ["Ga", "4c", 0, 0.4879, 0.25], ["Ga", "8g", 0.1588, 0.7722, 0.25]], "relaxed_in": "r²SCAN", "starting_structure": "a guess, made by putting other elements into a known structure and scaling its cell"}, "ground_state": {"method": "r²SCAN", "program": "our DFT code", "energy_above_hull_meV_per_atom": 97, "magnetic_order": "none"}, "notes_on_the_results": {"notes": ["Within 1.5 eV of the Fermi level the density of states, per eV and atom and averaged over about 0.1 eV, is highest (0.89) at the lower end of that range. Within 1.5 eV of the Fermi level it is lowest (0.33) at −0.30 eV."]}, "run_times": {"this_property": ["Our DFT code, r²SCAN single point with density of states (12 atoms, 252 k-points, 1,452-point k-mesh for the density of states): 50 s on 16 vCPUs (AMD EPYC)."]}}